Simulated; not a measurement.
{"series": "Ordered monolayers: R–SH → RS* + ½ H₂; bare Al(111); 2.42 molecules per nm²", "what_changes": "the tail", "about": "These values are gathered from the members' own records, and the series may have further members that aren't given here. A pair of members is compared in the methods that have both. The methods disagree on it if two put it in opposite orders, each by more than any stated margin, and it's otherwise too close to tell if one is within that margin. Signs are counted likewise. A percentage is null where the mean size is within the margin. Agreement between methods doesn't show that they're right.", "quantities": [{"quantity": "the energy of the equation, per molecule, in eV", "methods_and_checks": ["Plane-wave PAW DFT in VASP 6.6.1, at 0 K with no vibrations. rev-vdW-DF2 relaxed the structures, and r²SCAN+rVV10, optB88-vdW and BEEF-vdW are single points on those. This slab is thin: in single points with six more planes, three layers bound 0.05 to 0.14 eV (3 to 4%) more weakly, and their changes of work function were up to 0.1 eV (8%) more negative. These calculations missed our marks against measured monolayers, as their changes of work function are off by 69 to 87%, mostly too negative, and their energies are unchecked. A second, harder search of 55 random layers found a packing over 0.1 eV lower for 3 of them, by up to 0.3 eV (16%). It moved their changes of work function, which depend strongly on the packing, by about 0.14 eV (12%) on average, and by up to 1.6 eV."], "members": [{"member": "R = 1H,1H,2H,2H-perfluorohexyl", "rev-vdW-DF2": -1.53, "r²SCAN+rVV10": -1.54, "optB88-vdW": -1.78, "BEEF-vdW": -1.44}, {"member": "R = 1H,1H,2H,2H-perfluorodecyl", "rev-vdW-DF2": -1.86, "r²SCAN+rVV10": -1.96, "optB88-vdW": -2.33, "BEEF-vdW": -1.84}], "agreement": {"margin": 0.1, "all methods": {"on_each_member's_sign": {"agree": 2, "disagree": 0}, "on_each_pair's_order": {"agree": 1, "disagree": 0}}, "r²SCAN+rVV10 against rev-vdW-DF2": {"on_each_member's_sign": {"agree": 2, "disagree": 0}, "on_each_pair's_order": {"agree": 1, "disagree": 0}, "mean_difference": -0.055, "mean_absolute_difference_as_percent_of_the_mean_size": 3.2, "mean_absolute_difference_in_changes_between_members_as_percent_of_their_mean_size": 27.3}, "optB88-vdW against rev-vdW-DF2": {"on_each_member's_sign": {"agree": 2, "disagree": 0}, "on_each_pair's_order": {"agree": 1, "disagree": 0}, "mean_difference": -0.36, "mean_absolute_difference_as_percent_of_the_mean_size": 21.2, "mean_absolute_difference_in_changes_between_members_as_percent_of_their_mean_size": 66.7}, "BEEF-vdW against rev-vdW-DF2": {"on_each_member's_sign": {"agree": 2, "disagree": 0}, "on_each_pair's_order": {"agree": 1, "disagree": 0}, "mean_difference": 0.055, "mean_absolute_difference_as_percent_of_the_mean_size": 3.2, "mean_absolute_difference_in_changes_between_members_as_percent_of_their_mean_size": 21.2}}}, {"quantity": "the change of work function, in eV", "methods_and_checks": ["Plane-wave PAW DFT in VASP 6.6.1, at 0 K with no vibrations. rev-vdW-DF2 relaxed the structures, and r²SCAN+rVV10, optB88-vdW and BEEF-vdW are single points on those. This slab is thin: in single points with six more planes, three layers bound 0.05 to 0.14 eV (3 to 4%) more weakly, and their changes of work function were up to 0.1 eV (8%) more negative. These calculations missed our marks against measured monolayers, as their changes of work function are off by 69 to 87%, mostly too negative, and their energies are unchecked. A second, harder search of 55 random layers found a packing over 0.1 eV lower for 3 of them, by up to 0.3 eV (16%). It moved their changes of work function, which depend strongly on the packing, by about 0.14 eV (12%) on average, and by up to 1.6 eV."], "members": [{"member": "R = 1H,1H,2H,2H-perfluorohexyl", "rev-vdW-DF2": -0.57, "r²SCAN+rVV10": -0.63, "optB88-vdW": -0.54, "BEEF-vdW": -0.5}, {"member": "R = 1H,1H,2H,2H-perfluorodecyl", "rev-vdW-DF2": 0.13, "r²SCAN+rVV10": 0.09, "optB88-vdW": 0.16, "BEEF-vdW": 0.2}], "agreement": {"margin": 0.3, "all methods": {"on_each_member's_sign": {"agree": 1, "disagree": 0, "too_close_to_tell": 1}, "on_each_pair's_order": {"agree": 1, "disagree": 0}}, "r²SCAN+rVV10 against rev-vdW-DF2": {"on_each_member's_sign": {"agree": 1, "disagree": 0, "too_close_to_tell": 1}, "on_each_pair's_order": {"agree": 1, "disagree": 0}, "mean_difference": -0.05, "mean_absolute_difference_as_percent_of_the_mean_size": 14.3, "mean_absolute_difference_in_changes_between_members_as_percent_of_their_mean_size": 2.9}, "optB88-vdW against rev-vdW-DF2": {"on_each_member's_sign": {"agree": 1, "disagree": 0, "too_close_to_tell": 1}, "on_each_pair's_order": {"agree": 1, "disagree": 0}, "mean_difference": 0.03, "mean_absolute_difference_as_percent_of_the_mean_size": 8.6, "mean_absolute_difference_in_changes_between_members_as_percent_of_their_mean_size": 0.0}, "BEEF-vdW against rev-vdW-DF2": {"on_each_member's_sign": {"agree": 1, "disagree": 0, "too_close_to_tell": 1}, "on_each_pair's_order": {"agree": 1, "disagree": 0}, "mean_difference": 0.07, "mean_absolute_difference_as_percent_of_the_mean_size": 20.0, "mean_absolute_difference_in_changes_between_members_as_percent_of_their_mean_size": 0.0}}}]}